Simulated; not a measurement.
{"property": "how strain changes a point defect's energies", "host": "polar orthorhombic HfO2", "formula": "HfO2", "defect": "Al on a site of Hf paired with Ti on a site of Hf", "symbol": "Al_Hf–Ti_Hf", "method": "Plane-wave PAW DFT, in a supercell of 144 sites with one k-point away from Γ, Gaussian smearing of 0.01 eV and no symmetry, at 0 K and without vibrations, dispersion or spin–orbit coupling. Each charge starts from its own lowest site, structure and spin, which a search of many sites, rebonded shapes and random moves had found in r²SCAN and HSE06, without strain and with an older build. HSE06 relaxed the atoms to 0.005 eV/Å without strain, and to 0.01 at each strain of the series. DD-r²SCAN and r²SCAN each moved the atoms again, without strain. Each method has its own lattice and elastic constants, and its cutoff's middle is 510 eV in HSE06, 570 eV in DD-r²SCAN and 570 eV in r²SCAN. DD-r²SCAN is a dielectric-dependent global hybrid on r²SCAN, whose 21.2% of exact exchange is the inverse of r²SCAN's optical permittivity. Each relaxed cell was searched for lower electronic states, with an open shell's net spin held. A strained one starts from the unstrained structure and magnetic order, so another form may come lower under strain. Dipoles come from the stress less the perfect supercell's, averaged over the defect's own symmetry. Charged formation energies have Kumagai and Oba's correction, with r²SCAN's static permittivity and its slope in the strain. Their dipoles take the band edge's own slope, in place of the program's estimated offset.", "known_error": "Against measurements, and as a share of their mean size, HSE06 missed the volumes of 12 dopants in Si, Ge, GaAs and diamond by 20% on average, the pressure shifts of 16 levels in Si, Ge, GaAs and InP by 19%, and the traceless dipoles of 6 defects in Si and diamond by 26%, with every clear sign right. Most of those levels' shifts are largely the band's own. No other host was checked, and so no oxide or nitride.", "definitions": "Strain and stress are positive in tension. The conventional cell's a lies along x and its b in the plane of x and y, and tensors are listed as xx, yy, zz, yz, xz and xy. The elastic dipole is minus the formation energy's slope in the strain, with the atoms' chemical potentials fixed. The relaxation volume is that energy's slope in the pressure, where 1 Å³ is 6.24 meV/GPa. It's the crystal's change of volume at a fixed number of sites. An atom's listed neighbours are only its nearest, and may leave out bonds that are over about a tenth longer. A charged defect's values depend on where its electrons go, and have the Fermi level tied to the valence band's top unless they name the conduction band. Where a strain splits either edge, dipoles and slopes take its mean, while the series takes the highest valence state and the lowest conduction one. Under biaxial strain the crystal is a film on the named plane with a free face, and under uniaxial stress a bar along the named direction with free sides, both by linear elasticity. The values hold only for the printed form and its copies under the host's symmetry. Any form on an unlike site or along an unlike bond wasn't strained, though it can lie close in energy and have slopes of the other sign.", "notes": ["At the charge -2: In the search this pair lay above its separated parts at every Fermi level, so it isn't bound, and would last only while they can't move.", "At the charge -3: In the search this pair lay above its separated parts at every Fermi level, so it isn't bound, and would last only while they can't move.", "By the search it can also take the charge -8, 0 and +1, at which it wasn't strained.", "All the methods share a supercell and k-point that needn't have the host's symmetry. Where an unpaired electron has nearly equal orbitals to choose from, that can pick one or turn the dipole.", "At a biaxial strain of -2% in HSE06, the charge -2 may have changed its form, as an atom moved 0.21 Å and its energy is 16 meV lower than the stresses account for."], "host_crystal": {"space_group": "Pca2_1", "a_b_c_Å": {"HSE06": [5.245, 5.034, 5.061], "DD-r²SCAN": [5.226, 5.017, 5.043], "r²SCAN": [5.246, 5.03, 5.059]}, "volume_per_atom_Å3": {"HSE06": 11.14, "DD-r²SCAN": 11.02, "r²SCAN": 11.12}, "bulk_modulus_GPa": {"HSE06": 222, "DD-r²SCAN": 235, "r²SCAN": 223}, "elastic_constants_in_HSE06_GPa": {"C11": 384, "C12": 146, "C13": 108, "C22": 425, "C23": 134, "C33": 416, "C44": 100, "C55": 93, "C66": 137}, "band_gap_eV": {"HSE06": 6.09, "DD-r²SCAN": 6.9, "r²SCAN": 4.94}, "gap_under_pressure_meV_per_GPa": {"HSE06": 8.8, "DD-r²SCAN": 11.3, "r²SCAN": 11.1}, "dipole_to_add_per_unit_charge_for_the_conduction_band_in_HSE06_eV": [-0.1, 2.9, 3.4, 0.0, 0.0, 0.0]}, "states": [{"charge": -1, "net_spin_μB": 0, "structure_in_HSE06": {"point_group_within_0.1_Å": "1", "in_words": "One Al has 6 O at 1.90 to 2.10 Å, and lies 0.27 Å from a site of Hf, which in the perfect crystal has 7 neighbours at a mean 2.15 Å. One Ti has 5 O at 1.88 to 2.06 Å and 1 O at 2.22 Å, and lies 0.16 Å from a site of Hf, which in the perfect crystal has 7 neighbours at a mean 2.15 Å. The host's other largest moves are O by 0.43 Å.", "nearest_atoms_Å": ["Al 1.62 -0.04 1.31", "Ti -1.62 0.04 -1.31", "O -0.43 1.18 -0.42", "O -0.69 -1.42 -2.05", "O 0.61 -1.45 0.50", "O 2.00 -0.92 2.94", "O 3.16 -0.93 0.47", "O -2.07 -0.88 0.36", "O 0.16 1.00 2.20", "O 2.32 1.30 -0.06", "O -3.28 -0.90 -2.08", "O -2.47 1.38 -2.60", "O 2.71 1.38 2.40", "O -2.87 1.43 -0.10"]}, "Bader_charges_and_volumes_in_HSE06": "Al +2.59 e and 3.6 Å³; Ti +2.43 e and 7.0 Å³; the perfect host's Hf +2.78 e and 9.7 Å³; the perfect host's O -1.39 e and 11.9 Å³", "elastic_dipole_eV": {"HSE06": [-0.7, -11.5, -6.7, -6.0, 1.2, -1.9], "DD-r²SCAN": [-2.7, -12.4, -7.5, -6.1, 1.7, -2.2], "r²SCAN": [-2.1, -11.2, -7.0, -5.4, 1.8, -2.3]}, "relaxation_volume_Å3": {"HSE06": -4.2, "DD-r²SCAN": -4.9, "r²SCAN": -4.6}, "relaxation_volume_with_the_Fermi_level_at_the_conduction_band_Å3": {"HSE06": -5.7, "DD-r²SCAN": -6.8, "r²SCAN": -6.4}, "slopes_of_the_formation_energy": {"meV_per_%_of_biaxial_strain": {"(0 0 1)": {"HSE06": 84, "DD-r²SCAN": 107, "r²SCAN": 91}}, "meV_per_%_of_strain_under_uniaxial_stress": {"[1 0 0]": {"HSE06": -37, "DD-r²SCAN": -23, "r²SCAN": -25}}}}, {"charge": -2, "net_spin_μB": 1, "structure_in_HSE06": {"point_group_within_0.04_Å": "1", "in_words": "One Ti has 6 O at 1.99 to 2.19 Å, and lies 0.18 Å from a site of Hf, which in the perfect crystal has 7 neighbours at a mean 2.15 Å. One Al has 6 O at 1.90 to 2.09 Å, and lies 0.25 Å from a site of Hf, which in the perfect crystal has 7 neighbours at a mean 2.15 Å. The host's other largest moves are O by 0.46 Å and O by 0.39 Å. The largest moments, in μB, are 0.88 on Ti.", "nearest_atoms_Å": ["Al -1.28 1.25 0.00", "Ti 1.28 -1.25 0.00", "O -0.74 0.10 -1.42", "O -0.92 2.14 1.65", "O -2.30 2.69 -0.81", "O 0.28 2.19 -0.79", "O 1.72 -2.21 1.69", "O -2.77 0.24 0.97", "O 0.28 -2.83 -0.88", "O 2.13 0.09 -1.35", "O -0.19 -0.18 1.07", "O 2.92 -2.27 -0.89", "O 2.44 0.17 1.18", "O -3.31 -0.07 -1.57"]}, "Bader_charges_and_volumes_in_HSE06": "Ti +2.10 e and 8.4 Å³; Al +2.59 e and 3.5 Å³", "elastic_dipole_eV": {"HSE06": [1.8, -0.5, -2.1, 2.4, 6.3, 0.7], "DD-r²SCAN": [0.9, -0.9, -2.0, 2.8, 6.2, 1.1], "r²SCAN": [1.6, -0.3, -1.9, 2.6, 6.0, 0.7]}, "relaxation_volume_Å3": {"HSE06": -0.1, "DD-r²SCAN": -0.4, "r²SCAN": -0.1}, "relaxation_volume_with_the_Fermi_level_at_the_conduction_band_Å3": {"HSE06": -2.9, "DD-r²SCAN": -4.1, "r²SCAN": -3.7}, "slopes_of_the_formation_energy": {"meV_per_%_of_biaxial_strain": {"(0 0 1)": {"HSE06": -25, "DD-r²SCAN": -12, "r²SCAN": -25}}, "meV_per_%_of_strain_under_uniaxial_stress": {"[1 0 0]": {"HSE06": -23, "DD-r²SCAN": -16, "r²SCAN": -21}}}}, {"charge": -3, "net_spin_μB": 2, "structure_in_HSE06": {"point_group_within_0.04_Å": "1", "in_words": "One Ti has 6 O at 2.15 to 2.27 Å, and lies on a site of Hf, which in the perfect crystal has 7 neighbours at a mean 2.15 Å. One Al has 6 O at 1.91 to 2.08 Å, and lies 0.28 Å from a site of Hf, which in the perfect crystal has 7 neighbours at a mean 2.15 Å. The host's other largest moves are O by 0.38 Å and O by 0.36 Å. The largest moments, in μB, are 1.62 on Ti.", "nearest_atoms_Å": ["Al 1.22 -1.21 0.04", "Ti -1.22 1.22 -0.04", "O 0.88 -2.15 1.67", "O 2.26 -2.64 -0.78", "O 0.65 -0.02 -1.37", "O -0.33 -2.14 -0.75", "O 0.25 0.16 1.14", "O 2.77 -0.21 1.01", "O -0.27 2.94 -0.88", "O -1.76 2.24 1.80", "O -2.98 2.31 -0.91", "O -2.32 -0.20 -1.39", "O -2.45 -0.20 1.22", "O 3.25 0.08 -1.54"]}, "Bader_charges_and_volumes_in_HSE06": "Ti +1.64 e and 10.3 Å³; Al +2.59 e and 3.5 Å³", "elastic_dipole_eV": {"HSE06": [3.1, 6.8, 5.0, -3.9, -4.6, 2.1], "DD-r²SCAN": [3.4, 7.4, 5.6, -4.2, -4.9, 2.4], "r²SCAN": [2.5, 6.0, 4.5, -3.9, -4.6, 2.1]}, "relaxation_volume_Å3": {"HSE06": 3.5, "DD-r²SCAN": 3.7, "r²SCAN": 3.0}, "relaxation_volume_with_the_Fermi_level_at_the_conduction_band_Å3": {"HSE06": -0.7, "DD-r²SCAN": -1.8, "r²SCAN": -2.3}, "slopes_of_the_formation_energy": {"meV_per_%_of_biaxial_strain": {"(0 0 1)": {"HSE06": -70, "DD-r²SCAN": -75, "r²SCAN": -58}}, "meV_per_%_of_strain_under_uniaxial_stress": {"[1 0 0]": {"HSE06": -3, "DD-r²SCAN": -2, "r²SCAN": 1}}}}], "levels": [{"transition": "(-1/-2)", "notes": ["These charges' lowest forms are different centres, on unlike sites, along unlike axes or with their parts exchanged. So this level and its shifts hold only if the defect can move from one to the other."], "above_the_valence_band_eV": {"HSE06": 4.01, "DD-r²SCAN": 4.36, "r²SCAN": 3.57}, "growth_of_its_distance_from_the_valence_band_meV_per_GPa": {"HSE06": 26, "DD-r²SCAN": 28, "r²SCAN": 28}, "growth_of_its_distance_from_the_conduction_band_meV_per_GPa": {"HSE06": -17, "DD-r²SCAN": -17, "r²SCAN": -17}}, {"transition": "(-2/-3)", "above_the_valence_band_eV": {"HSE06": 5.31, "DD-r²SCAN": 5.67, "r²SCAN": 4.46}, "growth_of_its_distance_from_the_valence_band_meV_per_GPa": {"HSE06": 23, "DD-r²SCAN": 26, "r²SCAN": 20}, "growth_of_its_distance_from_the_conduction_band_meV_per_GPa": {"HSE06": -14, "DD-r²SCAN": -14, "r²SCAN": -9}}], "agreement_of_the_methods": "Each of the defect's volumes and slopes has 3 methods. Of the 14 that aren't close to zero, they agree on every sign, and their range is a median 23% of the largest size. They agree on the order of the charges' volumes.", "series_in_HSE06": {"hydrostatic_pressure": {"volume_change_%": [-1.5, 0.0, 1.5], "pressure_GPa": [3.48, 0.0, -3.15], "band_gap_eV": [6.121, 6.085, 6.062], "charge_-1": {"change_in_formation_energy_meV": [-110, 0, 70], "mean_distance_from_Al_to_its_6_nearest_O_Å": [1.981, 1.986, 1.991], "mean_distance_from_Ti_to_its_5_nearest_O_Å": [1.967, 1.962, 1.962]}, "charge_-2": {"change_in_formation_energy_meV": [-16, 0, -3], "mean_distance_from_Ti_to_its_6_nearest_O_Å": [2.089, 2.092, 2.098], "mean_distance_from_Al_to_its_6_nearest_O_Å": [1.973, 1.979, 1.985]}, "charge_-3": {"change_in_formation_energy_meV": [66, 0, -73], "mean_distance_from_Ti_to_its_6_nearest_O_Å": [2.195, 2.206, 2.216], "mean_distance_from_Al_to_its_6_nearest_O_Å": [1.969, 1.977, 1.984]}, "(-1/-2)_between_different_centres_above_the_valence_band_eV": [4.106, 4.011, 3.939], "(-2/-3)_above_the_valence_band_eV": [5.395, 5.313, 5.243]}, "biaxial_strain_on_(0 0 1)": {"strain_%": [-2.0, -1.0, 0.0, 1.0, 2.0], "stress_GPa": [-10.51, -5.04, 0.0, 4.52, 8.34], "volume_change_per_unit_strain": 1.42, "band_gap_eV": [6.093, 6.098, 6.085, 6.081, 6.102], "rise_of_the_valence_top_beyond_its_mean_slope_meV": [17, -2, 0, -3, -18], "charge_-1": {"change_in_formation_energy_meV": [-344, -123, 0, 48, 16], "mean_distance_from_Al_to_its_6_nearest_O_Å": [1.985, 1.983, 1.986, 1.99, 1.994], "mean_distance_from_Ti_to_its_5_nearest_O_Å": [1.979, 1.969, 1.962, 1.961, 1.96]}, "charge_-2": {"change_in_formation_energy_meV": [-157, -13, 0, -49, -142], "mean_distance_from_Ti_to_its_6_nearest_O_Å": [2.101, 2.094, 2.092, 2.095, 2.099], "mean_distance_from_Al_to_its_6_nearest_O_Å": [1.974, 1.976, 1.979, 1.983, 1.988]}, "charge_-3": {"change_in_formation_energy_meV": [-12, 49, 0, -84, -189], "mean_distance_from_Ti_to_its_6_nearest_O_Å": [2.189, 2.198, 2.206, 2.213, 2.218], "mean_distance_from_Al_to_its_6_nearest_O_Å": [1.965, 1.971, 1.977, 1.981, 1.984]}, "(-1/-2)_between_different_centres_above_the_valence_band_eV": [4.199, 4.122, 4.011, 3.915, 3.854], "(-2/-3)_above_the_valence_band_eV": [5.458, 5.374, 5.313, 5.278, 5.266]}, "uniaxial_stress_along_[1 0 0]": {"strain_%": [-1.0, 0.0, 1.0], "stress_GPa": [-3.36, 0.0, 3.11], "volume_change_per_unit_strain": 0.54, "band_gap_eV": [6.071, 6.085, 6.102], "charge_-1": {"change_in_formation_energy_meV": [19, 0, -55], "mean_distance_from_Al_to_its_6_nearest_O_Å": [1.989, 1.986, 1.983], "mean_distance_from_Ti_to_its_5_nearest_O_Å": [1.968, 1.962, 1.958]}, "charge_-2": {"change_in_formation_energy_meV": [8, 0, -33], "mean_distance_from_Ti_to_its_6_nearest_O_Å": [2.095, 2.092, 2.091], "mean_distance_from_Al_to_its_6_nearest_O_Å": [1.98, 1.979, 1.977]}, "charge_-3": {"change_in_formation_energy_meV": [-8, 0, -11], "mean_distance_from_Ti_to_its_6_nearest_O_Å": [2.205, 2.206, 2.206], "mean_distance_from_Al_to_its_6_nearest_O_Å": [1.977, 1.977, 1.976]}, "(-1/-2)_between_different_centres_above_the_valence_band_eV": [4.001, 4.011, 4.033], "(-2/-3)_above_the_valence_band_eV": [5.296, 5.313, 5.335]}}, "run_times": ["HSE06 relaxation and search for lower states of the perfect supercell, in the DFT code (144 atoms): 43 s on one H200.", "HSE06 relaxation and search for lower states, in the DFT code, 4 runs (144 atoms): 42 to 72 s each on one H100.", "HSE06 relaxations and searches for lower states under strain of the perfect supercell, in the DFT code, 3 runs (144 atoms): 71 to 142 s each on one H200.", "HSE06 relaxations and searches for lower states under strain, in the DFT code, 3 runs (144 atoms): 304 to 468 s each on one H100.", "DD-r²SCAN relaxation and search for lower states of the perfect supercell, in the DFT code (144 atoms): 57 s on one H100.", "DD-r²SCAN relaxation and search for lower states, in the DFT code, 3 runs (144 atoms): 55 to 93 s each on one H100.", "r²SCAN relaxation and search for lower states of the perfect supercell, in the DFT code (144 atoms): 171 s on 16 vCPUs (AMD EPYC).", "r²SCAN relaxation and search for lower states, in the DFT code, 3 runs (144 atoms): 156 to 370 s each on 16 vCPUs (AMD EPYC)."]}